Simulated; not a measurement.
{"material": "amorphous Si₉₀Sr₁₀ oxynitride with 35% N", "family": "silicate, aluminate and oxynitride glasses", "design": {"Al": 0, "Mg": 0, "Sr": 10, "La": 0, "Y": 0, "Sc": 0, "Ta": 0, "Ti": 0, "nitrogen": 35}, "nominal_atomic_percent": {"Si": 34.39, "Sr": 3.82, "O": 40.16, "N": 21.63}, "method": "One small cell of this glass, which a learned potential quenched from the melt. r²SCAN in the DFT code relaxed the atoms without spin, in a cell whose volume the potential had set, and HSE06 was run on the result. A gap lies between a cell's highest filled and lowest empty levels at Γ, so tail and defect states count. The formation energy is from the elements' crystals and O₂ and N₂ molecules, with no correction. The quench is many orders of magnitude faster than any real melt's, and the glass has no hydrogen or pores, so a deposited film may be denser or lighter. This composition may crystallise, unmix or lose nitrogen when it is really melted.", "check_against_measurements": "None of these values has been checked against measurements.", "atoms_in_the_cell": {"N": 18, "O": 32, "Si": 28, "Sr": 3}, "shows_crystalline_order": false, "formation_energy_ev_per_atom": -2.19, "r2scan_gap_ev": 3.983, "hse06_gap_ev": 4.902, "relaxation": {"converged": true, "steps": 7, "energy_change_ev": -0.115, "largest_force_left_ev_per_angstrom": 0.045}, "structure_from_the_learned_potential": {"cubic_cell_side_angstrom": 10.23, "positions_angstrom": {"N": [[7.003, 1.234, 1.904], [5.675, 5.28, 3.905], [3.755, 3.691, 9.718], [2.317, 2.629, 1.922], [5.066, 2.665, 1.974], [9.799, 0.967, 6.766], [0.518, 7.638, 0.248], [4.011, 5.108, 1.526], [1.537, 0.04, 0.989], [7.964, 3.687, 4.716], [7.437, 4.228, 1.853], [0.563, 6.196, 8.504], [5.442, 0.576, 4.224], [9.363, 9.891, 1.458], [9.012, 1.178, 3.893], [2.397, 8.297, 5.337], [7.217, 9.091, 3.016], [9.217, 8.738, 8.222]], "O": [[7.679, 9.833, 5.615], [5.981, 7.991, 5.185], [6.894, 2.765, 9.891], [3.903, 6.702, 9.45], [2.318, 1.9, 7.59], [6.663, 5.641, 6.347], [7.876, 6.258, 4.073], [10.184, 9.245, 4.899], [3.164, 6.021, 3.965], [9.992, 0.952, 9.255], [10.029, 2.345, 1.064], [0.51, 2.756, 5.341], [5.05, 1.86, 8.148], [7.387, 6.873, 1.496], [3.882, 3.875, 6.911], [3.995, 0.33, 1.911], [0.542, 3.629, 7.729], [7.492, 0.701, 8.297], [4.303, 9.115, 7.616], [1.283, 5.649, 5.871], [1.83, 8.558, 8.079], [4.992, 7.483, 2.459], [6.015, 8.821, 0.383], [3.553, 6.711, 6.699], [9.082, 5.172, 6.735], [10.185, 3.738, 3.125], [8.811, 5.5, 10.093], [6.117, 5.394, 9.906], [7.185, 3.184, 7.272], [2.002, 0.363, 3.69], [0.881, 4.825, 0.881], [1.151, 8.266, 2.852]], "Si": [[2.45, 0.876, 2.188], [0.041, 0.843, 0.58], [9.187, 0.214, 5.326], [0.163, 5.944, 10.157], [9.103, 0.174, 8.141], [8.205, 0.244, 2.568], [5.372, 1.037, 2.597], [3.715, 3.43, 1.236], [0.398, 7.931, 8.67], [3.089, 8.31, 6.981], [6.672, 2.772, 1.282], [3.666, 2.886, 8.122], [0.771, 3.448, 1.754], [6.459, 9.482, 4.527], [6.397, 8.143, 1.779], [7.769, 4.392, 6.326], [2.574, 6.539, 5.392], [0.521, 8.83, 1.458], [7.343, 4.784, 3.473], [9.475, 2.816, 4.27], [1.426, 9.127, 4.239], [6.651, 2.112, 8.426], [6.467, 6.469, 4.934], [7.42, 5.495, 0.66], [0.406, 5.169, 7.181], [4.43, 5.988, 2.912], [0.813, 2.241, 6.9], [4.42, 5.356, 10.047]], "Sr": [[6.538, 8.252, 8.158], [3.616, 8.956, 10.035], [5.105, 2.911, 5.235]]}}, "structure_relaxed_by_dft": {"cubic_cell_side_angstrom": 10.23, "positions_angstrom": {"N": [[7.005, 1.229, 1.91], [5.686, 5.261, 3.935], [3.77, 3.722, 9.702], [2.325, 2.626, 1.892], [5.072, 2.663, 1.978], [9.776, 0.986, 6.778], [0.526, 7.642, 0.228], [4.038, 5.119, 1.52], [1.519, 0.04, 0.961], [7.99, 3.695, 4.714], [7.434, 4.236, 1.865], [0.575, 6.205, 8.49], [5.43, 0.559, 4.212], [9.354, 9.893, 1.447], [9.023, 1.185, 3.887], [2.385, 8.292, 5.317], [7.224, 9.093, 3.033], [9.196, 8.738, 8.24]], "O": [[7.683, 9.859, 5.618], [6.001, 7.989, 5.202], [6.853, 2.766, 9.902], [4.037, 6.742, 9.423], [2.306, 1.887, 7.607], [6.678, 5.645, 6.352], [7.893, 6.26, 4.072], [10.188, 9.271, 4.915], [3.174, 6.012, 3.975], [9.952, 0.965, 9.253], [10.034, 2.356, 1.067], [0.522, 2.759, 5.355], [5.037, 1.899, 8.122], [7.414, 6.894, 1.471], [3.826, 3.879, 6.888], [3.992, 0.348, 1.882], [0.581, 3.644, 7.737], [7.478, 0.733, 8.3], [4.305, 9.097, 7.588], [1.267, 5.653, 5.855], [1.816, 8.566, 8.055], [5.032, 7.453, 2.502], [5.976, 8.825, 0.428], [3.505, 6.714, 6.705], [9.091, 5.162, 6.74], [10.208, 3.744, 3.122], [8.84, 5.496, 10.104], [6.159, 5.404, 9.907], [7.171, 3.203, 7.277], [1.984, 0.356, 3.654], [0.913, 4.822, 0.868], [1.111, 8.265, 2.845]], "Si": [[2.45, 0.868, 2.161], [0.021, 0.846, 0.571], [9.186, 0.232, 5.329], [0.189, 5.948, 10.142], [9.061, 0.169, 8.144], [8.208, 0.233, 2.566], [5.373, 1.033, 2.589], [3.73, 3.44, 1.226], [0.392, 7.942, 8.645], [3.076, 8.31, 6.966], [6.677, 2.768, 1.294], [3.642, 2.906, 8.109], [0.782, 3.454, 1.745], [6.465, 9.489, 4.542], [6.402, 8.136, 1.8], [7.779, 4.39, 6.332], [2.559, 6.544, 5.383], [0.509, 8.826, 1.446], [7.349, 4.789, 3.487], [9.503, 2.813, 4.27], [1.41, 9.129, 4.224], [6.63, 2.124, 8.427], [6.496, 6.475, 4.938], [7.448, 5.5, 0.673], [0.421, 5.167, 7.173], [4.449, 5.968, 2.933], [0.798, 2.238, 6.925], [4.452, 5.369, 10.048]], "Sr": [[6.397, 7.931, 8.303], [3.601, 8.993, 10.006], [5.077, 2.882, 5.258]]}}, "run_times": ["a learned potential's quench at 7 K/ps in LAMMPS, 4 melts to a run, 4 runs (398 atoms): 3,651 to 5,310 s each on 4 vCPUs (AMD EPYC, Intel Xeon).", "a learned potential's quench of 6 small cells in LAMMPS (81 atoms): 297 s on 4 vCPUs (AMD EPYC).", "r²SCAN relaxation, 6 runs (76 to 81 atoms): 36 to 63 s each on 16 vCPUs (AMD EPYC, Intel Xeon).", "r²SCAN single point, 6 runs (76 to 81 atoms): 7 to 24 s each on 16 vCPUs (AMD EPYC, Intel Xeon).", "HSE06 single point, 6 runs (76 to 81 atoms): 16 to 29 s each on 16 vCPUs (AMD EPYC, Intel Xeon)."]}